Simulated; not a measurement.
{"formula": "Ba2InAlO5", "space_group": "Imma", "property": "dielectric response", "method": {"name": "r²SCAN perturbation theory, at 0 K", "program": "dft", "known_error": "In our tests against measurements, in r²SCAN, electronic permittivities of main-group and closed-shell compounds were typically 4% too high (65 crystals), and static ones under 20 were 4% off (85, mostly measured at room temperature)."}, "notes": ["The indices and the reflectance, at normal incidence, hold well below the gap and above the vibrations, and the polarisability is by Clausius and Mossotti's relation. A single permittivity is a mean over directions, and the single index and the reflectance follow from the mean electronic permittivity. The principal indices are listed lowest first, and the birefringence is their spread.", "Tensors have x along a and y in the plane of a and b, and a Born tensor is that of the atom at its site's listed position, with a row for each direction of the field. An element's sites are numbered in the structure's order.", "The listed frequencies are harmonic, at Γ and transverse, with each degenerate set given once. Stability away from Γ wasn't calculated.", "The remaining notes are on the crystal's structure and ground state.", "The gap of an oxide of Zn, Cd, In or tetravalent Sn in r²SCAN is often half the real one."], "caution": "The crystal's structure or ground state is in some doubt; see the notes after the results.", "values": {"static_permittivity": 14.7, "electronic_permittivity": 3.77, "ionic_permittivity": 10.9, "refractive_index": 1.94, "principal_refractive_indices": [1.908, 1.951, 1.965], "birefringence": 0.058, "reflectance_below_the_gap": 0.102, "electronic_polarisability_Å3_per_formula_unit": 15.8, "static_permittivity_tensor": [[17.2, 0, 0], [0, 13.4, 0], [0, 0, 13.5]], "electronic_permittivity_tensor": [[3.81, 0, 0], [0, 3.64, 0], [0, 0, 3.86]], "born_charges_e": [{"site": "Ba", "mean": 2.67, "tensor": [[2.72, 0, 0], [0, 2.39, -0.07], [0, -0.07, 2.89]]}, {"site": "In", "mean": 3.32, "tensor": [[3.43, 0, 0], [0, 2.94, -0.08], [0, 0.02, 3.59]]}, {"site": "Al", "mean": 2.61, "tensor": [[2.5, 0, 0], [0, 3.09, 0], [0, 0, 2.24]]}, {"site": "O1", "mean": -2.17, "tensor": [[-2.47, 0, -0.38], [0, -2.04, 0], [-0.35, 0, -1.99]]}, {"site": "O2", "mean": -2.34, "tensor": [[-2.54, 0, -0.25], [0, -1.79, 0], [-0.2, 0, -2.69]]}, {"site": "O3", "mean": -2.21, "tensor": [[-1.91, 0, 0], [0, -2.6, -0.33], [0, -0.3, -2.12]]}], "infrared_active_frequencies_cm-1": [100, 107, 125, 127, 129, 133, 141, 160, 170, 183, 217, 237, 257, 264, 316, 326, 380, 411, 452, 563, 584, 684, 761, 776, 818], "permittivity_that_each_adds": [0.0, 0.04, 2.17, 0.05, 0.35, 0.61, 0.24, 0.0, 2.22, 1.16, 0.25, 1.13, 0.0, 0.98, 0.08, 0.53, 0.33, 0.14, 0.01, 0.14, 0.16, 0.08, 0.09, 0.18, 0.02], "other_optical_frequencies_cm-1": [81, 88, 94, 103, 115, 119, 141, 146, 161, 186, 207, 230, 243, 247, 253, 289, 311, 344, 354, 387, 399, 464, 537, 641, 736, 775], "highest_polar_longitudinal_frequency_cm-1": 843}, "structure": {"cell": {"a": 5.86, "b": 15.33, "c": 6.135}, "sites": [["Ba", "8h", 0, 0.1199, 0.5138], ["In", "4a", 0, 0, 0], ["Al", "4e", 0, 0.25, 0.0803], ["O", "4c", 0.25, 0.25, 0.25], ["O", "8g", 0.25, 0.0098, 0.25], ["O", "8h", 0, 0.1504, 0.9407]], "relaxed_in": "r²SCAN", "starting_structure": "a guess, made by putting other elements into another crystal's structure, and relaxing or resizing it with learned potentials"}, "ground_state": {"method": "r²SCAN", "program": "dft", "energy_above_hull_meV_per_atom": 0, "magnetic_order": "none"}, "notes_on_the_results": {"notes": ["Of the 10.9 that the ions add to the mean permittivity, 2.22 comes from the vibration at 170 cm⁻¹ (kinetic energy 61% O, 18% Al and 11% In), 2.17 from that at 125 cm⁻¹ (49% O, 32% Ba and 14% In) and 1.16 from that at 183 cm⁻¹ (55% O, 27% Al and 12% Ba). The polar vibrations' mean frequency, weighted by what each adds and taken over inverse squares, is 171 cm⁻¹.", "The lowest optical vibration's kinetic energy is 95% Ba, and the highest one's 91% O.", "The structure's symmetry forbids piezoelectricity.", "The remaining notes are on the crystal's structure and ground state.", "Learned potentials relaxed some other structures of this formula and put them higher, and DFT didn't calculate them, so one may still be lower."]}, "run_times": {"this_property": ["r²SCAN DFPT Γ-point phonons, permittivity and Born charges with their ground state (18 atoms, 64 k-points, further k-points of its own for the field's response): 63 s on 16 vCPUs (Intel Xeon)."]}}